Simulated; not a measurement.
{"material": "amorphous Si₇₀Ta₃₀ oxynitride with 19% N", "family": "silicate, aluminate and oxynitride glasses", "design": {"Al": 0, "Mg": 0, "Sr": 0, "La": 0, "Y": 0, "Sc": 0, "Ta": 30, "Ti": 0, "nitrogen": 19}, "nominal_atomic_percent": {"Si": 23.62, "Ta": 10.12, "O": 53.67, "N": 12.59}, "method": "One small cell of this glass, which a learned potential quenched from the melt. r²SCAN in the DFT code relaxed the atoms without spin, in a cell whose volume the potential had set, and HSE06 was run on the result. A gap lies between a cell's highest filled and lowest empty levels at Γ, so tail and defect states count. The formation energy is from the elements' crystals and O₂ and N₂ molecules, with no correction. The quench is many orders of magnitude faster than any real melt's, and the glass has no hydrogen or pores, so a deposited film may be denser or lighter. This composition may crystallise, unmix or lose nitrogen when it is really melted.", "check_against_measurements": "None of these values has been checked against measurements.", "atoms_in_the_cell": {"N": 10, "O": 43, "Si": 19, "Ta": 8}, "shows_crystalline_order": false, "formation_energy_ev_per_atom": -2.454, "r2scan_gap_ev": 3.028, "hse06_gap_ev": 3.908, "relaxation": {"converged": true, "steps": 10, "energy_change_ev": -0.348, "largest_force_left_ev_per_angstrom": 0.052}, "structure_from_the_learned_potential": {"cubic_cell_side_angstrom": 10.596, "positions_angstrom": {"N": [[8.488, 4.931, 10.265], [4.248, 6.243, 7.608], [4.507, 8.186, 5.032], [8.651, 9.512, 1.436], [8.755, 1.842, 2.445], [6.012, 5.402, 4.948], [3.03, 0.093, 4.017], [0.954, 8.793, 1.244], [1.049, 4.156, 3.526], [7.267, 5.174, 7.692]], "O": [[9.614, 7.373, 0.232], [8.144, 0.511, 4.989], [6.601, 2.68, 3.812], [3.445, 1.125, 7.747], [5.356, 8.957, 8.611], [1.141, 8.928, 3.983], [9.719, 7.706, 2.998], [3.492, 8.546, 2.321], [0.236, 0.91, 4.356], [3.439, 9.695, 10.307], [6.889, 0.643, 1.179], [2.582, 5.097, 9.316], [5.782, 5.01, 10.228], [0.872, 2.968, 9.777], [1.965, 7.722, 8.828], [1.781, 6.654, 2.83], [4.988, 1.627, 5.632], [2.609, 2.146, 5.441], [4.091, 7.196, 10.107], [6.535, 9.525, 3.428], [2.818, 5.649, 4.986], [9.94, 5.806, 8.563], [1.024, 2.125, 2.163], [9.103, 1.525, 10.29], [6.075, 0.812, 7.928], [9.452, 0.485, 7.366], [1.612, 10.434, 6.279], [5.141, 0.847, 3.374], [7.475, 9.419, 6.946], [7.046, 5.112, 2.07], [9.118, 3.221, 8.116], [5.065, 3.198, 7.799], [0.574, 5.343, 0.333], [0.337, 6.58, 4.973], [7.552, 9.921, 9.544], [3.523, 2.792, 3.224], [2.586, 3.907, 1.06], [9.612, 8.957, 5.505], [7.03, 2.974, 0.581], [0.75, 0.062, 9.351], [9.015, 3.917, 4.288], [5.881, 8.882, 0.634], [0.967, 2.165, 7.385]], "Si": [[2.153, 3.285, 2.497], [7.313, 9.727, 0.554], [9.854, 5.922, 10.216], [1.93, 8.208, 2.51], [2.159, 1.327, 6.768], [8.733, 10.185, 6.225], [1.502, 10.499, 4.65], [8.662, 4.727, 8.5], [4.735, 8.687, 10.097], [10.334, 7.992, 4.454], [9.807, 8.403, 1.487], [3.15, 6.563, 8.903], [7.091, 4.58, 0.523], [4.901, 1.678, 7.243], [3.848, 1.616, 4.356], [8.083, 1.799, 0.88], [1.646, 4.237, 10.367], [6.626, 9.91, 8.225], [1.443, 5.684, 4.117]], "Ta": [[1.649, 9.231, 10.009], [5.591, 4.915, 8.329], [4.461, 6.381, 5.58], [7.205, 4.4, 3.858], [10.234, 1.761, 8.714], [4.598, 9.438, 3.627], [10.261, 2.525, 3.487], [7.142, 0.801, 3.394]]}}, "structure_relaxed_by_dft": {"cubic_cell_side_angstrom": 10.596, "positions_angstrom": {"N": [[8.521, 4.979, 10.303], [4.195, 6.219, 7.573], [4.587, 8.115, 5.01], [8.567, 9.628, 1.524], [8.845, 1.807, 2.369], [5.938, 5.249, 4.965], [3.102, 0.056, 4.056], [0.892, 8.827, 1.259], [1.052, 4.092, 3.515], [7.202, 5.228, 7.811]], "O": [[9.494, 7.469, 0.284], [8.132, 0.386, 4.902], [6.665, 2.577, 3.582], [3.536, 1.073, 7.704], [5.355, 9.023, 8.552], [1.181, 8.894, 4.011], [9.691, 7.786, 3.043], [3.434, 8.524, 2.292], [0.26, 0.83, 4.387], [3.417, 9.729, 10.244], [6.835, 0.699, 1.096], [2.584, 5.108, 9.344], [5.816, 5.08, 10.324], [0.736, 3.082, 9.817], [1.884, 7.727, 8.864], [1.699, 6.64, 2.8], [4.992, 1.884, 5.661], [2.57, 2.071, 5.426], [4.083, 7.232, 10.028], [6.501, 9.392, 3.227], [2.825, 5.641, 4.91], [9.893, 5.944, 8.588], [1.074, 2.036, 2.203], [9.038, 1.539, 10.188], [6.163, 0.839, 7.843], [9.412, 0.586, 7.298], [1.653, 10.38, 6.312], [5.25, 0.713, 3.589], [7.514, 9.394, 6.932], [7.164, 5.108, 2.142], [9.188, 3.358, 8.076], [5.077, 3.185, 7.994], [0.596, 5.499, 0.325], [0.312, 6.533, 4.965], [7.577, 9.899, 9.519], [3.56, 2.723, 3.204], [2.534, 3.902, 1.072], [9.678, 8.945, 5.569], [7.052, 3.021, 0.579], [0.696, 0.022, 9.361], [8.998, 3.812, 4.34], [5.85, 8.918, 0.561], [1.069, 2.097, 7.491]], "Si": [[2.175, 3.222, 2.507], [7.274, 9.771, 0.517], [9.834, 6.034, 10.244], [1.878, 8.196, 2.5], [2.216, 1.271, 6.783], [8.755, 10.178, 6.214], [1.561, 10.47, 4.69], [8.649, 4.832, 8.544], [4.722, 8.719, 10.015], [10.365, 7.98, 4.491], [9.735, 8.485, 1.54], [3.094, 6.578, 8.872], [7.137, 4.621, 0.581], [4.958, 1.745, 7.264], [3.891, 1.609, 4.397], [8.09, 1.826, 0.842], [1.596, 4.312, 10.406], [6.658, 9.938, 8.189], [1.416, 5.639, 4.082]], "Ta": [[1.625, 9.249, 10.032], [5.535, 4.944, 8.448], [4.47, 6.306, 5.572], [7.21, 4.28, 3.867], [10.203, 1.879, 8.672], [4.59, 9.342, 3.606], [10.278, 2.442, 3.482], [7.193, 0.601, 3.274]]}}, "run_times": ["a learned potential's quench at 7 K/ps in LAMMPS, 4 melts to a run, 4 runs (397 to 403 atoms): 3,800 to 3,847 s each on 4 vCPUs (AMD EPYC).", "a learned potential's quench of 6 small cells in LAMMPS (80 atoms): 171 s on 4 vCPUs (AMD EPYC).", "r²SCAN relaxation, 6 runs (80 atoms): 41 to 79 s each on 16 vCPUs (AMD EPYC, Intel Xeon).", "r²SCAN single point, 6 runs (80 atoms): 5 to 16 s each on 16 vCPUs (AMD EPYC, Intel Xeon).", "HSE06 single point, 6 runs (80 atoms): 14 to 25 s each on 16 vCPUs (AMD EPYC, Intel Xeon)."]}